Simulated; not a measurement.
{"series": "added F (3 for each (1×1) cell), on bare (10-10) faces of the class: nitride", "what_changes": "the material, and with it the slab's cell and thickness", "about": "These values are gathered from the members' own records, and the series may have further members that aren't given here. A pair of members is compared in the methods that have both. The methods disagree on it if two put it in opposite orders, each by more than any stated margin, and it's otherwise too close to tell if one is within that margin. Signs are counted likewise. A percentage is null where the mean size is within the margin. Agreement between methods doesn't show that they're right.", "quantities": [{"quantity": "the mean energy of 1/2 F₂(g) → F(surface), in eV", "methods_and_checks": ["r²SCAN+rVV10, on the lowest structures that a search on learned potentials and DFT's relaxations found. A mean or a change counts from the starting surface. RPBE, rev-vdW-DF2 and HSE06 are single points on the r²SCAN+rVV10 structures and lattice, and of those only rev-vdW-DF2 has dispersion. The cell keeps the untreated lattice, so a modified layer can be strained. Energies have no zero-point, thermal or spin–orbit terms, and none is a barrier. These values haven't been checked against measurements."], "members": [{"member": "bare AlN(10-10), at 19.4 per nm²", "note": "Back bonds broken in the cell: 21. Added atoms that lie beneath a neighbour: 2. Atoms other than H, N, O, S and halogens that lie over 1.2 Å from the starting places that they best match: 4 Al (up to 3.9 Å; 4 lifted by over 1.5 Å, and at most 2.6). New bonds among the surface's own atoms: 5 N–N and 3 Al–N. DFT also reached a lower structure, which doesn't count, as N₂ had come off it. The lowest that doesn't count lies 2.19 eV a cell below this one (3% of the first reaction's size). Formed, and still on the surface: 2 N₃.", "r²SCAN+rVV10": -3.94, "RPBE": -3.42, "rev-vdW-DF2": -3.71, "HSE06": -3.75}, {"member": "bare GaN(10-10), at 18.3 per nm²", "note": "Back bonds broken in the cell: 21. Added atoms that lie beneath a neighbour: 3. Atoms other than H, N, O, S and halogens that lie over 1.2 Å from the starting places that they best match: 4 Ga (up to 4.3 Å; 3 lifted by over 1.5 Å, and at most 2.2). New bonds among the surface's own atoms: 5 N–N and 2 Ga–N. Formed, and still on the surface: 1 N₃ and 1 N₄.", "r²SCAN+rVV10": -3.33, "RPBE": -2.84, "rev-vdW-DF2": -3.09, "HSE06": -3.14}], "agreement": {"margin": 0.03, "all methods": {"on_each_member's_sign": {"agree": 2, "disagree": 0}, "on_each_pair's_order": {"agree": 1, "disagree": 0}}, "RPBE against r²SCAN+rVV10": {"on_each_member's_sign": {"agree": 2, "disagree": 0}, "on_each_pair's_order": {"agree": 1, "disagree": 0}, "mean_difference": 0.505, "mean_absolute_difference_as_percent_of_the_mean_size": 13.9, "mean_absolute_difference_in_changes_between_members_as_percent_of_their_mean_size": 4.9}, "rev-vdW-DF2 against r²SCAN+rVV10": {"on_each_member's_sign": {"agree": 2, "disagree": 0}, "on_each_pair's_order": {"agree": 1, "disagree": 0}, "mean_difference": 0.235, "mean_absolute_difference_as_percent_of_the_mean_size": 6.5, "mean_absolute_difference_in_changes_between_members_as_percent_of_their_mean_size": 1.6}, "HSE06 against r²SCAN+rVV10": {"on_each_member's_sign": {"agree": 2, "disagree": 0}, "on_each_pair's_order": {"agree": 1, "disagree": 0}, "mean_difference": 0.19, "mean_absolute_difference_as_percent_of_the_mean_size": 5.2, "mean_absolute_difference_in_changes_between_members_as_percent_of_their_mean_size": 0.0}}}, {"quantity": "the rise of the vacuum level over the slab's inside, in eV", "methods_and_checks": ["r²SCAN+rVV10, on the lowest structures that a search on learned potentials and DFT's relaxations found. A mean or a change counts from the starting surface. RPBE, rev-vdW-DF2 and HSE06 are single points on the r²SCAN+rVV10 structures and lattice, and of those only rev-vdW-DF2 has dispersion. The cell keeps the untreated lattice, so a modified layer can be strained. Energies have no zero-point, thermal or spin–orbit terms, and none is a barrier. These values haven't been checked against measurements. A rebuilt layer's shift of levels depends on the structure that its search ended in, which all the methods share. In 76 such layers a second search moved it by a mean 22% (0.24 eV) in r²SCAN+rVV10, and by up to 2 eV, with a change of sign. It moved 78 plain overlayers' shifts by a mean 4%, and seven of those by 0.05 to 0.5 eV."], "members": [{"member": "bare AlN(10-10), at 19.4 per nm²", "r²SCAN+rVV10": 2.28, "RPBE": 2.25, "rev-vdW-DF2": 2.17, "HSE06": 2.42}, {"member": "bare GaN(10-10), at 18.3 per nm²", "r²SCAN+rVV10": 2.71, "RPBE": 2.72, "rev-vdW-DF2": 2.6, "HSE06": 2.92}], "agreement": {"margin": 0.03, "all methods": {"on_each_member's_sign": {"agree": 2, "disagree": 0}, "on_each_pair's_order": {"agree": 1, "disagree": 0}}, "RPBE against r²SCAN+rVV10": {"on_each_member's_sign": {"agree": 2, "disagree": 0}, "on_each_pair's_order": {"agree": 1, "disagree": 0}, "mean_difference": -0.01, "mean_absolute_difference_as_percent_of_the_mean_size": 0.8, "mean_absolute_difference_in_changes_between_members_as_percent_of_their_mean_size": 9.3}, "rev-vdW-DF2 against r²SCAN+rVV10": {"on_each_member's_sign": {"agree": 2, "disagree": 0}, "on_each_pair's_order": {"agree": 1, "disagree": 0}, "mean_difference": -0.11, "mean_absolute_difference_as_percent_of_the_mean_size": 4.4, "mean_absolute_difference_in_changes_between_members_as_percent_of_their_mean_size": 0.0}, "HSE06 against r²SCAN+rVV10": {"on_each_member's_sign": {"agree": 2, "disagree": 0}, "on_each_pair's_order": {"agree": 1, "disagree": 0}, "mean_difference": 0.175, "mean_absolute_difference_as_percent_of_the_mean_size": 7.0, "mean_absolute_difference_in_changes_between_members_as_percent_of_their_mean_size": 16.3}}}]}